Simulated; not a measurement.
{"property": "energy of slip along a plane", "host": "RhAl", "host_structure": "B2", "slip": "slip by [0 0 1] on (1 1 0)", "condition": "+2% of biaxial strain", "series": ["The slip by [0 0 1] on (1 1 0) in B2 RhAl, by biaxial strain"], "definition": "It's the generalised stacking-fault energy: the excess over the perfect crystal, for each unit of area, as the crystal above a plane slips on that below. Its highest value is the unstable fault energy, and isn't a dislocation's Peierls barrier. On the straight path the atoms and the cell relax only along the normal. Its second half mirrors its first. On the free path they also relax sideways, at right angles to the vector. No atom relaxes along the vector, and the plane keeps its smallest cell, so a lower route may exist. The strain lies in the fault's plane, and the crystal is free along the normal.", "method": "r²SCAN, with plane waves and PAW, in a leaning periodic cell of 22 atoms with no vacuum, and one slip plane in its 23 Å. The learned potential PET-MAD mapped 121 shifts, up to 1.0 Å to either side of the straight path, in the unstrained neutral crystal. Its lowest route gave the free path's starts. The plane waves faded out smoothly about a cutoff of 450 eV, with Gaussian smearing of 0.2 eV, and energies are taken to zero width. It was relaxed on 11×8×1 (generalised) k-points, and its energy is on 18×13×2 (generalised). The DFT code's search for lower electronic states ran on each final structure, and included magnetic ones. PBEsol, RPBE and LDA repeated the highest points as single points on r²SCAN's structures, at 360, 360 and 360 eV. The structures were scaled by 0.998 for PBEsol, 1.014 for RPBE and 0.990 for LDA, which brings the pure host to that functional's own volume. There is no spin–orbit coupling, and no vibration or temperature. Neighbours are listed out to 3.15 Å, or to 1.22 times the nearest one's distance if that is more.", "known_errors": "The energy of slip hasn't been checked against measurements. Cells half as long again moved six curves' tops by 0.3% on average. A search on a wider grid, with about four times the points, found no lower unbroken path for any of 20 curves drawn at random. The effect of strain or of carriers hasn't been checked against measurements.", "doubts": ["Some of these results are doubtful; see the notes after them."], "geometry_r2SCAN": {"vector_in_the_printed_cells_ang": [-3.038, 0.0, 0.0], "its_length_ang": 3.038, "gap_between_the_atomic_planes_ang": 2.074}, "straight_path": {"highest_energy_mJ_per_m2": {"r2SCAN": 1548, "PBEsol": 1513, "RPBE": 1286, "LDA": 1547}, "agreement": "The methods agree on the sign. They span 262, or 18% of their mean size.", "its_share_of_the_vector": 0.5, "steepest_slope_r2SCAN_GPa": 16.29, "curve_r2SCAN": {"share_of_the_vector": [0.083, 0.167, 0.25, 0.333, 0.417, 0.5], "energy_mJ_per_m2": [158, 524, 927, 1262, 1479, 1548], "restoring_stress_GPa": [11.57, 16.01, 14.84, 10.88, 5.66, 0.0], "expansion_along_the_normal_ang": [0.03, 0.11, 0.19, 0.27, 0.32, 0.32], "shortest_distance_across_the_plane_ang": ["Al–Rh 2.46", "Rh–Al 2.43", "Rh–Al 2.42", "Rh–Al 2.43", "Rh–Al 2.44", "Rh–Al 2.45"]}, "at_the_highest_point_r2SCAN": {"on_the_coarser_mesh_mJ_per_m2": 1594, "nearest_inequivalent_atoms": [{"element": "Rh", "height_ang": -3.25, "neighbours_ang": "2 Al at 2.532, 2 Al at 2.557, 4 Al at 2.632, 2 Rh at 2.966, 2 Rh at 3.026, 2 Rh at 3.038", "bader_charge_e": -2.2}, {"element": "Al", "height_ang": -3.18, "neighbours_ang": "2 Rh at 2.561, 2 Rh at 2.604, 4 Rh at 2.632, 2 Al at 2.906, 2 Al at 3.023, 2 Al at 3.038", "bader_charge_e": 2.1}, {"element": "Al", "height_ang": -1.22, "neighbours_ang": "1 Rh at 2.445, 2 Rh at 2.532, 4 Rh at 2.633, 2 Al at 2.906, 2 Al at 3.038", "bader_charge_e": 1.93}, {"element": "Rh", "height_ang": -1.12, "neighbours_ang": "1 Al at 2.445, 2 Al at 2.561, 4 Al at 2.633, 2 Rh at 3.026, 2 Rh at 3.038", "bader_charge_e": -1.88}, {"element": "Rh", "height_ang": 1.22, "neighbours_ang": "1 Al at 2.445, 2 Al at 2.561, 4 Al at 2.633, 2 Rh at 3.026, 2 Rh at 3.038", "bader_charge_e": -1.88}, {"element": "Al", "height_ang": 1.33, "neighbours_ang": "1 Rh at 2.445, 2 Rh at 2.532, 4 Rh at 2.633, 2 Al at 2.906, 2 Al at 3.038", "bader_charge_e": 1.93}], "cell_ang": [[3.038, 0.0, 0.0], [0.0, 4.297, 0.0], [-1.519, -2.148, 23.142]], "atoms_ang": ["Rh 0.000 2.148 1.020", "Al 1.519 0.000 1.019", "Rh 0.000 0.000 3.090", "Al 1.519 2.148 3.099", "Rh 0.000 2.148 5.170", "Al 1.519 0.000 5.158", "Rh 0.000 0.000 7.215", "Al 1.519 2.148 7.285", "Rh 0.000 2.148 9.347", "Al 1.519 0.000 9.241", "Rh 1.519 0.000 11.686", "Al 0.000 2.148 11.792", "Rh 1.519 2.148 13.817", "Al 0.000 0.000 13.748", "Rh 1.519 0.000 15.863", "Al 0.000 2.148 15.875", "Rh 1.519 2.148 17.943", "Al 0.000 0.000 17.934", "Rh 1.519 0.000 20.013", "Al 0.000 2.148 20.014", "Rh 1.519 2.148 22.087", "Al 0.000 0.000 22.087"]}}, "free_path": {"highest_energy_mJ_per_m2": {"r2SCAN": 960, "PBEsol": 901, "RPBE": 774, "LDA": 917}, "agreement": "The methods agree on the sign. They span 186, or 21% of their mean size.", "its_share_of_the_vector": 0.71, "curve_r2SCAN": {"share_of_the_vector": [0.083, 0.167, 0.25, 0.333, 0.417, 0.5, 0.583, 0.667, 0.71, 0.75, 0.833, 0.917], "energy_mJ_per_m2": [161, 526, 934, 939, 843, 794, 843, 939, 960, 934, 526, 161], "restoring_stress_GPa": [11.55, 16.01, 6.11, -2.73, -3.77, 0.0, 3.77, 2.73, -0.3, -6.11, -16.01, -11.55], "expansion_along_the_normal_ang": [0.03, 0.11, 0.23, 0.24, 0.22, 0.21, 0.22, 0.24, 0.24, 0.23, 0.11, 0.03], "move_to_the_side_ang": [-0.01, 0.01, 0.74, 1.09, 1.24, 1.29, 1.24, 1.09, 0.96, 0.74, 0.01, -0.01], "shortest_distance_across_the_plane_ang": ["Rh–Al 2.46", "Al–Rh 2.42", "Al–Rh 2.49", "Rh–Al 2.54", "Al–Rh 2.54", "Al–Rh 2.54", "Al–Rh 2.54", "Rh–Al 2.54", "Al–Rh 2.53", "Al–Rh 2.49", "Al–Rh 2.42", "Rh–Al 2.46"]}, "at_the_highest_point_r2SCAN": {"on_the_coarser_mesh_mJ_per_m2": 966, "nearest_inequivalent_atoms": [{"element": "Rh", "height_ang": -3.29, "neighbours_ang": "2 Al at 2.538, 4 Al at 2.623, 2 Al at 2.640, 1 Rh at 2.941, 1 Rh at 2.964, 1 Rh at 2.984, 3 Rh at 3.039", "bader_charge_e": -2.07}, {"element": "Al", "height_ang": -1.16, "neighbours_ang": "1 Rh at 2.526, 2 Rh at 2.622, 4 Rh at 2.632, 1 Al at 2.782, 1 Al at 2.940, 1 Al at 3.024, 2 Al at 3.038", "bader_charge_e": 1.94}, {"element": "Al", "height_ang": 1.1, "neighbours_ang": "1 Rh at 2.526, 2 Rh at 2.622, 4 Rh at 2.632, 1 Al at 2.782, 1 Al at 2.939, 1 Al at 3.024, 2 Al at 3.038", "bader_charge_e": 1.94}, {"element": "Rh", "height_ang": 1.16, "neighbours_ang": "3 Al at 2.523, 4 Al at 2.632, 1 Rh at 2.874, 1 Rh at 2.941, 3 Rh at 3.039", "bader_charge_e": -2.07}, {"element": "Al", "height_ang": 3.17, "neighbours_ang": "2 Rh at 2.522, 2 Rh at 2.612, 2 Rh at 2.625, 2 Rh at 2.639, 1 Al at 2.939, 1 Al at 2.991, 1 Al at 3.019, 1 Al at 3.024, 2 Al at 3.038", "bader_charge_e": 2.09}, {"element": "Rh", "height_ang": 3.24, "neighbours_ang": "2 Al at 2.538, 4 Al at 2.623, 2 Al at 2.639, 1 Rh at 2.941, 1 Rh at 2.964, 1 Rh at 2.984, 3 Rh at 3.039", "bader_charge_e": -2.07}], "cell_ang": [[3.038, 0.0, 0.0], [0.0, 4.297, 0.0], [0.881, 1.189, 23.062]], "atoms_ang": ["Rh 3.038 2.175 0.911", "Al 1.519 4.323 0.915", "Rh 3.038 4.323 2.980", "Al 1.519 2.173 2.995", "Rh 3.038 2.171 5.048", "Al 1.519 4.316 5.072", "Rh 3.038 4.305 7.105", "Al 1.519 2.147 7.173", "Rh 3.038 2.087 9.185", "Al 1.519 4.237 9.240", "Rh 0.881 3.453 11.555", "Al 2.400 1.302 11.500", "Rh 0.881 1.235 13.636", "Al 2.400 3.392 13.567", "Rh 0.881 3.369 15.692", "Al 2.400 1.224 15.668", "Rh 0.881 1.217 17.761", "Al 2.400 3.367 17.745", "Rh 0.881 3.365 19.830", "Al 2.400 1.217 19.825", "Rh 0.881 1.216 21.901", "Al 2.400 3.365 21.901"]}}, "perfect_crystal_r2SCAN": {"space_group": "Pm-3m (221)", "unstrained_cell_to_which_the_indices_refer": {"a_ang": 2.979, "b_ang": 2.979, "c_ang": 2.979, "alpha": 90.0, "beta": 90.0, "gamma": 90.0}, "bulk_modulus_at_fixed_shape_and_sites_GPa": 213, "stress_xx_yy_zz_GPa_tension_positive": [6.4, 7.7, 0.0], "atoms": [{"element": "Rh", "neighbours_ang": "4 Al at 2.571, 4 Al at 2.631, 4 Rh at 2.986, 2 Rh at 3.038", "bader_charge_e": -2.1}, {"element": "Al", "neighbours_ang": "4 Rh at 2.571, 4 Rh at 2.631, 4 Al at 2.986, 2 Al at 3.038", "bader_charge_e": 2.1}]}, "notes_on_the_results": {"doubts": ["The free path has a cusp or a jump between two of its points, so its true top may lie between them."]}, "run_times": ["r²SCAN relaxation of the perfect crystal, in the DFT code (2 atoms): 13 s on 8 vCPUs (AMD EPYC).", "a search of paths of slip on the learned potential PET-MAD (12 atoms): 22 s on 16 vCPUs (AMD EPYC).", "r²SCAN single points of the perfect crystal, in the DFT code (22 atoms): 364 s on 8 vCPUs (AMD EPYC).", "r²SCAN relaxations and single points along a slip, in the DFT code, 4 runs (22 atoms): 360 to 4,239 s each on 16 vCPUs (Intel Xeon, Intel Xeon 6975P-C).", "PBEsol search for the perfect crystal's volume, in the DFT code (2 atoms): 5 s on 8 vCPUs (AMD EPYC).", "PBEsol single points on r²SCAN's structures, in the DFT code (22 atoms): 306 s on 16 vCPUs (AMD EPYC 9755).", "RPBE search for the perfect crystal's volume, in the DFT code (2 atoms): 7 s on 8 vCPUs (AMD EPYC).", "RPBE single points on r²SCAN's structures, in the DFT code (22 atoms): 365 s on 16 vCPUs (AMD EPYC 9755).", "LDA search for the perfect crystal's volume, in the DFT code (2 atoms): 5 s on 8 vCPUs (AMD EPYC).", "LDA single points on r²SCAN's structures, in the DFT code (22 atoms): 285 s on 16 vCPUs (AMD EPYC 9755)."]}